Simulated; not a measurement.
{"formula": "Cm6WO12", "space_group": "R-3", "property": "altermagnetism and spin splitting", "method": {"name": "r²SCAN", "program": "dft", "known_error": "Its classing of a given order agreed with a second analysis for all 137 antiferromagnets in our tests, so it is as sure as the calculated order and structure."}, "notes": ["These values belong to the calculated collinear order, which may well not be the real one, and another order would have others.", "In the calculated order, spins are opposed in all of the Cm–Cm pairs at 3.69 Å and in none at 3.71 Å. The real crystal's pattern can be another.", "The values leave out spin–orbit coupling.", "The remaining notes are on the crystal's structure and ground state.", "Nearly all the compounds of Cm from which the hull is built are copies of like elements' compounds, so a missing competing phase is likelier than usual.", "The gap in r²SCAN is typically 20 to 30% too narrow, by our tests.", "With spin–orbit coupling a gap in r²SCAN is usually too narrow, so it needn't be nearer the real one than the gap without.", "r²SCAN can choose the wrong magnetic order, or give one to a crystal that really has none."], "structure": {"cell": {"a": 10.066, "c": 9.625}, "sites": [["Cm", "18f", 0.0464, 0.2571, 0.6457], ["W", "3a", 0, 0, 0], ["O", "18f", 0.0369, 0.2243, 0.4021], ["O", "18f", 0.0382, 0.1781, 0.8906]], "relaxed_in": "r²SCAN", "starting_structure": "a guess, made by putting other elements into another crystal's structure, with its cell estimated from like compounds, by learned potentials and a fit to DFT's volumes"}, "values": {"is_altermagnet": false, "largest_spin_moment_within_a_sphere_μB": 6.29}, "ground_state": {"method": "r²SCAN", "program": "dft", "energy_above_hull_meV_per_atom": 0, "magnetic_order": "antiferromagnetic"}, "notes_on_the_results": {"notes": ["It isn't an altermagnet, since an inversion takes one spin's atoms to the other's, which makes the two spins' bands the same at every k-point. None of the orders that were searched is one."]}}